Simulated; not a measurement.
{"formula": "La3PtGa3", "space_group": "C2/m", "property": "Bader charges", "method": {"name": "r²SCAN, with Bader's analysis of the density", "program": "our DFT code", "known_error": "In our tests on over 100 crystals, our DFT code's and VASP's mean charges of an element differed by 0.01 e in the median, and by about 0.3 e at most, in perchlorates, where our DFT code's match a calculation with all the electrons."}, "notes": ["Sites are numbered by element in the order of the structure's list, and are given only where an element's atoms differ by 0.05 e or more.", "A Bader charge is not an oxidation state: in a salt it's usually smaller, and in an alloy it also counts how the atoms share the space.", "Our own script averages the atoms' charges, and gives any maximum of the density on a bond between two like atoms of a non-metal or metalloid to those atoms.", "Electrons between the atoms, as in an electride, count as an atom's unless the density has a maximum there.", "The values leave out spin–orbit coupling."], "structure": {"cell": {"a": 11.353, "b": 4.488, "c": 14.775, "beta": 108.69}, "sites": [["La", "4i", 0.0275, 0, 0.3861], ["La", "4i", 0.1085, 0, 0.9203], ["La", "4i", 0.2348, 0, 0.235], ["Pt", "4i", 0.2568, 0, 0.612], ["Ga", "4i", 0.3392, 0, 0.4621], ["Ga", "4i", 0.4011, 0, 0.9256], ["Ga", "4i", 0.4666, 0, 0.7674]], "relaxed_in": "r²SCAN", "starting_structure": "a guess, made by putting other elements into a known structure and scaling its cell"}, "values": {"mean_charges_e": {"La": 1.35, "Pt": -1.63, "Ga": -0.8}, "charges_of_unlike_sites_e": {"La1": 1.42, "La2": 1.26, "La3": 1.36, "Ga1": -0.09, "Ga2": -1.24, "Ga3": -1.08}, "mean_basin_volumes_Å3": {"La": 25.1, "Pt": 27.5, "Ga": 25.1}}, "ground_state": {"method": "r²SCAN", "program": "our DFT code", "energy_above_hull_meV_per_atom": 66, "magnetic_order": "none"}, "run_times": {"this_property": ["Our DFT code, r²SCAN single point with Bader charges (14 atoms, 288 k-points): 25 s on 16 vCPUs (AMD EPYC)."]}}